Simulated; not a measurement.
{"property": "nucleation of a metal on a surface: a small cluster, flat against heaped", "metal": "Pd", "atoms": 3, "substrate": "Ti(0001)", "series": ["Pd clusters on Ti(0001), by the number of atoms", "Clusters of 3 atoms on Ti(0001), by the metal", "Clusters of 3 Pd atoms, by the substrate"], "slab": "The slab was cut from the bulk crystal, and its lowest 32 atoms are held. Its cell has 64 atoms.", "method": "Plane-wave PAW DFT, with a dipole correction, a 3×3 k-mesh and 0.15 eV of Gaussian smearing, from which the energies are extrapolated to none. PBEsol (cutoff 420 eV) chose the structures. r²SCAN+rVV10 (450 eV) and RPBE (420 eV) relaxed those again wherever they give a value, with no wider search. Each of these has its own lattice constant, with r²SCAN+rVV10's c/a. In the DFT code each final energy had a search for lower electronic states with collinear spins, which doesn't try every magnetic order. There is no spin–orbit, zero-point or thermal term, and no vibrations were calculated. The free atom is in each method's lowest state, which needn't be the real atom's.", "search": "The learned potentials PET-MAD-S v1.6.0 and PET-OMat-S v1.0.0 (with D3) relaxed 200 random, grown and altered starts, and any that split or came within 4.3 Å of its periodic image was dropped. PBEsol at 420 eV on a 2×2 k-mesh shifted off Γ began to relax 8 of their low structures, and went on with 4, of which 2 had the full settings. A potential also chose some of the relaxations' steps, but every structure here ends on DFT's own forces (at most 0.06 eV/Å, or 0.08 in the other relaxed methods).", "definitions": "A cluster is heaped if an atom sits on top of others, or stands over 1.2 Å above one and clearly further from the slab, so an upright one counts. Any other is called flat, and can be tilted, puckered or even three-dimensional. Either may be a saddle. One under which a bond of the slab has parted counts apart, as reacted. Reactions, alloying and defects weren't searched for. But for their difference, the energies are of the lower of flat and heaped, and a positive binding is a gain.", "known_errors": "This method missed our own marks against measurements. In r²SCAN+rVV10, dimers' binding on metals had a median error of 47% (0.09 eV; always guessing the measured median gives 34%), too strong in 6 of 14, with the right sign in 10 of 11 changes over 0.1 eV. Lone atoms' binding, nearly all on metals, had a median error of 26% (0.53 eV; always guessing the measured median gives 15%), too strong in 21 of 26, with the right sign in 48 of 62 changes over 0.1 eV. Whether the flat cluster of six is the lower gave the observed wetting in 50 of 59 pairs, and wrongly said 'wets' in 9 and 'does not wet' in 0, while guessing that metals alone are wetted gets 50. No nitride, silica or passivated face was among these. A search of twice the effort from another seed, on 25 random pairs of this sort, ended over 0.1 eV lower for 8 of 129 structures and as much higher for 1 (by at most 1.2 eV, or 11% of that one's binding against free atoms). It found 6 forms that the first hadn't, and missed 3. With a denser mesh (and a metal one layer thicker) or a wider sheet, the binding per atom of 12 clusters of four against free atoms moved by at most 0.09 eV (2%). Heaped less flat moved by at most 0.11 eV (10% of its mean size), but for one case whose new search missed the lowest heap, by 2.0 eV.", "doubts": ["Bulk Pd is magnetic in r²SCAN+rVV10 and RPBE, which the real metal isn't.", "Some of these results are doubtful; see the notes after them."], "energies_eV": {"binding per atom, against lone adatoms": {"PBEsol": 0.03, "r²SCAN+rVV10": 0.19, "RPBE": 0.06}, "binding of the last atom, against a lone adatom": {"PBEsol": 0.08, "r²SCAN+rVV10": 0.32, "RPBE": 0.11}, "energy per atom over the bulk metal": {"PBEsol": -1.02, "r²SCAN+rVV10": -0.73, "RPBE": -1.2}, "binding per atom, against free atoms": {"PBEsol": 5.47, "r²SCAN+rVV10": 5.17, "RPBE": 4.29}}, "agreement_on_the_sign": {"binding per atom, against lone adatoms": "too close to tell, as a value is within 0.04 eV of zero"}, "forms_not_found": {"heaped": "The potentials' search gave no heaped structure, so DFT tried none."}, "structures_in_PBEsol": {"surface_cell_ang": [[11.6, 0.0], [5.8, 10.05]], "flat": {"shape": "a line", "raised_atoms": 0, "distances_between_neighbours_ang": [2.83, 2.83], "each_atom's_nearest_in_the_slab_ang": ["Ti 2.52, Ti 2.52, Ti 2.52", "Ti 2.44, Ti 2.51, Ti 2.54", "Ti 2.44, Ti 2.51, Ti 2.54"], "heights_over_the_clean_slab's_highest_atom_but_H_ang": [1.85, 1.79, 1.79], "largest_move_of_a_slab_atom_but_H_ang": 0.18, "atoms'_Hirshfeld_moments_muB": [0.0, 0.0, 0.0], "moment_of_the_cell_muB": 12.5, "work_function_eV": 4.37, "binding_within_the_cluster_lifted_off_and_frozen_eV": 2.23, "binding_of_that_frozen_cluster_to_the_slab_eV": 14.17, "distance_to_its_periodic_image_ang": 6.0, "atoms_from_its_middle_ang": ["Pd 0.20 -0.11 0.04", "Pd 1.30 2.49 -0.02", "Pd -1.50 -2.38 -0.02"], "nearest_slab_atoms_ang": ["Ti -0.03 3.37 -1.86", "Ti -2.94 -1.66 -1.86", "Ti 1.51 0.83 -1.89", "Ti 0.03 -1.72 -1.89", "Ti -1.39 0.80 -1.69", "Ti -1.42 -4.21 -1.77", "Ti 2.94 3.34 -1.77"]}}, "lone_adatom": {"binding_against_the_free_atom_eV": {"PBEsol": 5.44, "r²SCAN+rVV10": 4.99, "RPBE": 4.23}, "in_PBEsol": {"each_atom's_nearest_in_the_slab_ang": ["Ti 2.47, Ti 2.47, Ti 2.50"], "heights_over_the_clean_slab's_highest_atom_but_H_ang": [1.75], "largest_move_of_a_slab_atom_but_H_ang": 0.13, "atoms'_Hirshfeld_moments_muB": [0.0], "moment_of_the_cell_muB": 14.2, "work_function_eV": 4.41}}, "free_atom's_unpaired_electrons": {"PBEsol": 0.0, "r²SCAN+rVV10": 0.0, "RPBE": 0.0}, "bulk_metal_cohesive_energy_eV": {"PBEsol": 4.44, "r²SCAN+rVV10": 4.44, "RPBE": 3.09}, "clean_slab_in_PBEsol": {"work_function_eV": 4.47}, "other_runs": "Those of the lone adatom, the clean slab and the other references are in this pair's record of two atoms, and each smaller cluster's in its own.", "notes_on_the_results": {"doubts": ["The program questioned the state or energy of the lone adatom in PBEsol (unconfirmed_state), the flat cluster of 2 in PBEsol (unconfirmed_state), the flat cluster in PBEsol (unconfirmed_state) and the clean slab in PBEsol (unconfirmed_state).", "The clean slab is magnetic in PBEsol, r²SCAN+rVV10 and RPBE, which may be an artefact, and the energies there include whatever of that magnetism the metal quenches."]}, "run_times": ["search for a cluster's structures on the learned potential PET-MAD-S v1.6.0 (67 atoms): 418 s on 8 vCPUs (AMD EPYC).", "search for a cluster's structures on the learned potential PET-OMat-S v1.0.0 (67 atoms): 280 s on 8 vCPUs (AMD EPYC).", "PBEsol points of a first look at a cluster (first steps chosen on PET-MAD-S v1.6.0, corrected to them), in the DFT code, 5 runs (67 atoms): 22 to 29 s each on one H100.", "PBEsol points of a first look at a cluster (first steps chosen on PET-OMat-S v1.0.0, corrected to them), in the DFT code, 3 runs (67 atoms): 20 to 27 s each on one H100.", "PBEsol points that relax a cluster (first steps chosen on PET-MAD-S v1.6.0, corrected to them), in the DFT code, 2 runs (67 atoms): 22 to 33 s each on one H100.", "PBEsol points that relax a cluster (first steps chosen on PET-OMat-S v1.0.0, corrected to them), in the DFT code (67 atoms): 19 s on one H100.", "PBEsol points that relax a cluster, with the search for lower states (first steps chosen on PET-OMat-S v1.0.0, corrected to them), in the DFT code (67 atoms): 83 s on one H100.", "PBEsol points that relax a cluster, with the search for lower states (first steps chosen on PET-MAD-S v1.6.0, corrected to them), in the DFT code (67 atoms): 75 s on one H100.", "r²SCAN+rVV10 points that relax a cluster, with the search for lower states (first steps chosen on PET-OMat-S v1.0.0, corrected to them), in the DFT code (67 atoms): 48 s on one H100.", "RPBE points that relax a cluster, with the search for lower states (first steps chosen on PET-OMat-S v1.0.0, corrected to them), in the DFT code (67 atoms): 59 s on one H100.", "PBEsol single points of a cluster lifted off its slab, with the search for lower states, in the DFT code (3 atoms): 11 s on one H100."]}